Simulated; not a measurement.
{"formula": "La4Cu6MgS10", "space_group": "P-1", "property": "effective masses", "method": {"name": "r²SCAN without spin–orbit coupling or phonons, as the bare bands' conductivity masses, averaged over each edge's carriers at 300 K", "program": "The DFT code and BoltzTraP2 26.3.1", "known_error": "In our tests against HSE06 with spin–orbit coupling, r²SCAN's mean masses were 8% off for the electrons of 12 semiconductors and 13% off for the holes of nine, which were mostly too light."}, "notes": ["A carrier's mass is the harmonic mean over directions.", "The distance to the next band is the least at one k-point, among the states within 0.1 eV of the edge.", "Coordinates of k are in the reciprocal axes of the conventional cell.", "The remaining notes are on the crystal's structure and ground state.", "r²SCAN puts Cu's and Ag's filled d levels too high, so such a compound's gap is typically 0.6 to 1.1 eV too narrow, and can close."], "structure": {"cell": {"a": 6.612, "b": 7.306, "c": 8.825, "alpha": 83.71, "beta": 74.27, "gamma": 90}, "sites": [["La", "2i", 0.2231, 0.4269, 0.672], ["La", "2i", 0.4409, 0.0902, 0.2529], ["Cu", "2i", 0.0577, 0.8399, 0.5503], ["Cu", "2i", 0.1666, 0.4044, 0.0735], ["Cu", "2i", 0.2795, 0.7014, 0.1556], ["Mg", "1a", 0, 0, 0], ["S", "2i", 0.0311, 0.9123, 0.2838], ["S", "2i", 0.18, 0.4067, 0.3317], ["S", "2i", 0.182, 0.6921, 0.919], ["S", "2i", 0.3697, 0.2049, 0.9259], ["S", "2i", 0.4104, 0.7707, 0.4996]], "relaxed_in": "r²SCAN", "starting_structure": "a guess, made by putting other elements into another crystal's structure, and relaxing or resizing it with learned potentials"}, "values": {"electron_mass_mₑ": 1.4, "electron_masses_by_direction_mₑ": {"at 12° from [10−1]": 0.87, "at 13° from the normal to the ac plane": 1.8, "at 16° from [101]": 2.3}, "electron_density_of_states_mass_mₑ": 2.3, "effective_density_of_conduction_states_at_300_K_per_cm3": 9e+19, "conduction_bottom_at": "near k = (0.17, 0, −0.33)", "distance_to_the_next_conduction_band_eV": 0.13, "hole_mass_mₑ": 1.5, "hole_masses_by_direction_mₑ": {"at 7° from [111]": 0.98, "at 17° from [1−10]": 1.9, "at 25° from [10−1]": 2.0}, "hole_density_of_states_mass_mₑ": 1.5, "effective_density_of_valence_states_at_300_K_per_cm3": 4.4e+19, "valence_top_at": "Γ", "distance_to_the_next_valence_band_eV": 0.02}, "ground_state": {"method": "r²SCAN", "program": "dft", "energy_above_hull_meV_per_atom": 5, "magnetic_order": "none"}, "run_times": {"this_property": ["r²SCAN single point with band energies, 5 runs (21 atoms, 30 k-points): from 21 s (bands at 74 k-points) to 57 s (bands at 320 k-points) on 16 vCPUs (AMD EPYC), summing to 3.4 min.", "r²SCAN single point with band energies (21 atoms, 30 k-points, bands at 1 k-point): 17 s on 4 vCPUs (AMD EPYC).", "BoltzTraP2, band interpolation and Boltzmann transport (21 atoms, 9 bands, 590 irreducible k-points): 8 s on 4 vCPUs (AMD EPYC).", "Together these used 55 vCPU-minutes."]}}